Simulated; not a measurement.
{"material": "amorphous Si₅₀La₃₈Al₇Ti₅ oxide", "family": "silicate, aluminate and oxynitride glasses", "design": {"Al": 7, "Mg": 0, "Sr": 0, "La": 38, "Y": 0, "Sc": 0, "Ta": 0, "Ti": 5, "nitrogen": 0}, "nominal_atomic_percent": {"Si": 18.02, "La": 13.69, "Al": 2.52, "Ti": 1.8, "O": 63.96}, "method": "One small cell of this glass, which a learned potential quenched from the melt. r²SCAN in the DFT code relaxed the atoms without spin, in a cell whose volume the potential had set, and HSE06 was run on the result. A gap lies between a cell's highest filled and lowest empty levels at Γ, so tail and defect states count. The formation energy is from the elements' crystals and O₂ and N₂ molecules, with no correction. The quench is many orders of magnitude faster than any real melt's, and the glass has no hydrogen or pores, so a deposited film may be denser or lighter. This composition may crystallise or unmix when it is really melted.", "check_against_measurements": "None of these values has been checked against measurements.", "atoms_in_the_cell": {"Al": 2, "La": 12, "O": 53, "Si": 15, "Ti": 1}, "shows_crystalline_order": false, "formation_energy_ev_per_atom": -3.288, "r2scan_gap_ev": 4.141, "hse06_gap_ev": 5.462, "relaxation": {"converged": true, "steps": 7, "energy_change_ev": -0.098, "largest_force_left_ev_per_angstrom": 0.041}, "structure_from_the_learned_potential": {"cubic_cell_side_angstrom": 10.702, "positions_angstrom": {"Al": [[9.879, 10.248, 2.991], [1.447, 5.458, 9.993]], "La": [[10.415, 7.038, 4.168], [5.515, 5.341, 5.163], [4.319, 8.938, 6.38], [4.096, 1.81, 5.213], [9.671, 3.121, 3.23], [8.273, 6.839, 1.292], [5.386, 0.966, 9.05], [2.719, 2.314, 1.514], [9.524, 0.788, 6.494], [10.191, 4.9, 7.484], [4.161, 8.685, 0.302], [6.318, 5.438, 8.97]], "O": [[2.882, 8.58, 2.663], [0.019, 4.196, 9.89], [1.966, 0.354, 2.3], [9.756, 0.795, 4.213], [8.732, 8.869, 3.263], [6.646, 5.208, 3.06], [8.839, 2.969, 5.597], [6.828, 8.594, 4.94], [7.117, 0.994, 0.242], [9.572, 5.524, 2.842], [1.387, 3.408, 3.56], [8.546, 9.996, 9.656], [0.695, 9.224, 9.388], [5.962, 9.298, 9.264], [6.442, 8.231, 2.142], [2.526, 4.723, 0.581], [7.755, 4.313, 7.494], [6.133, 3.092, 5.664], [0.178, 2.565, 7.433], [4.617, 6.284, 10.34], [9.498, 1.712, 9.964], [0.596, 9.303, 3.609], [6.616, 10.614, 3.216], [7.545, 1.619, 7.423], [7.718, 7.378, 9.583], [3.403, 4.282, 4.918], [4.681, 0.431, 0.756], [1.985, 6.119, 3.561], [7.086, 2.735, 2.195], [4.628, 1.884, 2.957], [7.911, 9.014, 7.388], [1.99, 7.211, 10.607], [2.991, 10.283, 4.686], [0.255, 2.633, 1.297], [9.379, 0.161, 1.434], [4.891, 4.113, 1.355], [1.335, 0.334, 7.662], [8.828, 6.95, 5.934], [4.473, 3.232, 9.378], [4.838, 0.373, 6.838], [1.441, 2.01, 9.737], [7.235, 4.837, 0.492], [6.257, 7.031, 6.86], [2.266, 8.587, 7.256], [10.216, 7.898, 0.746], [4.598, 4.802, 7.36], [3.26, 10.022, 9.249], [0.136, 6.559, 9.177], [4.099, 7.257, 4.629], [0.749, 5.143, 5.494], [2.244, 4.811, 8.558], [4.045, 6.473, 2.039], [2.86, 2.561, 7.471]], "Si": [[3.991, 5.381, 0.823], [7.494, 2.995, 6.54], [6.498, 4.204, 1.815], [2.123, 9.899, 3.379], [7.521, 8.887, 9.027], [8.659, 0.519, 0.049], [0.035, 2.678, 10.423], [7.534, 7.851, 6.27], [1.477, 1.906, 8.092], [1.908, 4.649, 4.443], [3.265, 7.111, 3.28], [0.499, 7.815, 10.189], [7.089, 9.07, 3.354], [1.924, 9.646, 8.403], [3.558, 3.937, 8.223]], "Ti": [[5.964, 1.11, 1.94]]}}, "structure_relaxed_by_dft": {"cubic_cell_side_angstrom": 10.702, "positions_angstrom": {"Al": [[9.875, 10.239, 2.983], [1.442, 5.448, 9.987]], "La": [[10.417, 7.033, 4.163], [5.529, 5.332, 5.15], [4.292, 8.895, 6.434], [4.102, 1.76, 5.229], [9.674, 3.125, 3.228], [8.249, 6.84, 1.293], [5.423, 0.974, 9.04], [2.751, 2.288, 1.491], [9.527, 0.799, 6.47], [10.185, 4.906, 7.486], [4.167, 8.698, 0.332], [6.308, 5.454, 8.955]], "O": [[2.865, 8.571, 2.688], [10.679, 4.191, 9.9], [2.01, 0.344, 2.322], [9.729, 0.795, 4.197], [8.736, 8.851, 3.246], [6.647, 5.231, 3.043], [8.841, 2.957, 5.585], [6.843, 8.626, 4.937], [7.123, 0.99, 0.239], [9.56, 5.522, 2.865], [1.4, 3.396, 3.555], [8.535, 9.958, 9.685], [0.668, 9.224, 9.397], [5.953, 9.272, 9.253], [6.427, 8.252, 2.155], [2.512, 4.727, 0.577], [7.744, 4.333, 7.447], [6.129, 3.064, 5.665], [0.215, 2.594, 7.396], [4.605, 6.292, 10.35], [9.513, 1.687, 9.961], [0.597, 9.332, 3.654], [6.656, 10.644, 3.207], [7.555, 1.634, 7.429], [7.728, 7.361, 9.56], [3.41, 4.274, 4.911], [4.683, 0.496, 0.754], [1.984, 6.12, 3.579], [7.063, 2.757, 2.176], [4.622, 1.872, 2.966], [7.899, 9.028, 7.384], [1.997, 7.226, 10.589], [3.0, 10.266, 4.721], [0.279, 2.604, 1.287], [9.381, 0.147, 1.43], [4.866, 4.123, 1.365], [1.348, 0.348, 7.666], [8.826, 6.979, 5.936], [4.511, 3.264, 9.364], [4.851, 0.338, 6.841], [1.449, 2.043, 9.718], [7.216, 4.848, 0.475], [6.254, 7.039, 6.842], [2.216, 8.595, 7.267], [10.226, 7.878, 0.751], [4.579, 4.848, 7.362], [3.245, 9.995, 9.267], [0.142, 6.558, 9.164], [4.125, 7.25, 4.626], [0.73, 5.106, 5.488], [2.227, 4.777, 8.559], [4.042, 6.476, 2.047], [2.906, 2.538, 7.479]], "Si": [[3.966, 5.391, 0.828], [7.497, 2.993, 6.529], [6.482, 4.227, 1.799], [2.129, 9.899, 3.41], [7.516, 8.87, 9.024], [8.655, 0.508, 0.046], [0.035, 2.66, 10.42], [7.527, 7.867, 6.265], [1.501, 1.923, 8.081], [1.911, 4.635, 4.446], [3.262, 7.108, 3.298], [0.504, 7.806, 10.195], [7.099, 9.087, 3.35], [1.899, 9.651, 8.422], [3.566, 3.942, 8.222]], "Ti": [[5.972, 1.134, 1.955]]}}, "run_times": ["a learned potential's quench at 7 K/ps in LAMMPS, 4 melts to a run, 4 runs (397 to 402 atoms): 2,724 to 2,747 s each on 4 vCPUs (Intel Xeon).", "a learned potential's quench of 6 small cells in LAMMPS (78 atoms): 266 s on 4 vCPUs (AMD EPYC).", "r²SCAN relaxation, 6 runs (78 to 83 atoms): 50 to 157 s each on 16 vCPUs (Intel Xeon).", "r²SCAN single point, 6 runs (78 to 83 atoms): 9 to 21 s each on 16 vCPUs (Intel Xeon).", "HSE06 single point, 6 runs (78 to 83 atoms): 24 to 52 s each on 16 vCPUs (Intel Xeon)."]}